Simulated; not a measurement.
{"formula": "Sr6Ag3Ge5", "space_group": "Cm", "property": "plasma frequency and Fermi velocity", "method": {"name": "r²SCAN", "program": "The DFT code and BoltzTraP2 26.3.1", "known_error": "In our tests on 28 metals, its plasma frequencies missed the measured ones by 13% in the median and were mostly too high, most of all in the magnets Fe and FeSn, at 1.7 and 2.6 times the measured."}, "notes": ["BoltzTraP2 interpolated the bands from 431 irreducible k-points. The sums over the Fermi surface are at 300 K, without spin–orbit coupling. The plasma frequency is Drude's, unscreened. All electrons are taken to have one mean free path λ, which isn't calculated. Correlations that make electrons heavier are left out."], "structure": {"cell": {"a": 11.358, "b": 4.753, "c": 15.043, "beta": 110.63}, "sites": [["Sr", "2a", 0, 0, 0], ["Sr", "2a", 0.0606, 0, 0.5387], ["Sr", "2a", 0.144, 0, 0.3044], ["Sr", "2a", 0.2048, 0, 0.8467], ["Sr", "2a", 0.3462, 0, 0.1517], ["Sr", "2a", 0.8591, 0, 0.6957], ["Ag", "2a", 0.3657, 0, 0.5291], ["Ag", "2a", 0.7218, 0, 0.464], ["Ag", "2a", 0.8553, 0, 0.312], ["Ge", "2a", 0.4648, 0, 0.3821], ["Ge", "2a", 0.5019, 0, 0.8493], ["Ge", "2a", 0.566, 0, 0.6999], ["Ge", "2a", 0.6381, 0, 0.148], ["Ge", "2a", 0.7047, 0, 0.9987]], "relaxed_in": "r²SCAN", "starting_structure": "a guess, made by putting other elements into another crystal's structure, and relaxing or resizing it with learned potentials"}, "values": {"plasma_frequency_eV": 1.91, "rms_fermi_velocity_1e5_m_per_s": 2.85, "resistivity_times_mean_free_path_1e-16_ohm_m2": 47.4, "lowest_plasma_frequency_eV": 0.97, "highest_plasma_frequency_eV": 2.6, "resistivity_times_mean_free_path_along_best_axis_1e-16_ohm_m2": 27.8, "resistivity_times_mean_free_path_along_worst_axis_1e-16_ohm_m2": 169}, "ground_state": {"method": "r²SCAN", "program": "dft", "energy_above_hull_meV_per_atom": 5, "magnetic_order": "none"}, "notes_on_the_results": {"notes": ["The plasma frequency is 2.60 eV along b, 1.80 along a and 0.97 normal to the ab plane, with a root mean square of 1.91. On their own k-mesh, these sums have 0.47 states per eV and atom at the Fermi level.", "The resistivity times λ is 27.8 × 10⁻¹⁶ Ω m² along b, 46.6 along a and 169 normal to the ab plane, with a harmonic mean of 47.4."]}, "run_times": {"this_property": ["r²SCAN single point with band energies, 5 runs (14 atoms, 144 k-points): from 29 s (bands at 64 k-points) to 98 s (bands at 320 k-points) on 16 vCPUs (AMD EPYC), summing to 6.0 min.", "BoltzTraP2, band interpolation and Boltzmann transport, 3 runs (14 atoms, 4 bands): from 2 s (157 irreducible k-points) to 3 s (431 irreducible k-points) on 4 vCPUs (AMD EPYC), summing to 8 s.", "Together these used 96 vCPU-minutes."]}}